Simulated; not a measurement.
{"formula": "InNb4Te8", "space_group": "Imm2", "property": "Bader charges", "method": {"name": "r²SCAN+rVV10, with Bader's analysis of the density", "program": "our DFT code", "known_error": "In our tests on over 100 crystals, our DFT code's and VASP's mean charges of an element differed by 0.01 e in the median, and by about 0.3 e at most, in perchlorates, where our DFT code's match a calculation with all the electrons."}, "notes": ["Sites are numbered by element in the order of the structure's list, and are given only where an element's atoms differ by 0.05 e or more.", "A Bader charge is not an oxidation state: in a salt it's usually smaller, and in an alloy it also counts how the atoms share the space.", "Our own script averages the atoms' charges, and gives any maximum of the density on a bond between two like atoms of a non-metal or metalloid to those atoms.", "The values leave out spin–orbit coupling.", "The remaining notes are on the crystal's structure and ground state.", "r²SCAN+rVV10 can choose the wrong magnetic order, or give one to a crystal that really has none."], "caution": "The crystal's structure or ground state is in some doubt; see the notes after the results.", "structure": {"cell": {"a": 7.908, "b": 8.123, "c": 11.311}, "sites": [["In", "2a", 0, 0, 0], ["Nb", "4c", 0.1903, 0, 0.4118], ["Nb", "4d", 0, 0.2103, 0.6073], ["Te", "4c", 0.2638, 0, 0.6485], ["Te", "4c", 0.2754, 0, 0.1502], ["Te", "4d", 0, 0.2753, 0.3727], ["Te", "4d", 0, 0.2856, 0.8697]], "relaxed_in": "r²SCAN+rVV10", "starting_structure": "a guess, made by putting other elements into another crystal's structure, and relaxing or resizing it with learned potentials"}, "values": {"mean_charges_e": {"In": 0.77, "Nb": 1.15, "Te": -0.67}, "charges_of_unlike_sites_e": {"Nb1": 1.11, "Nb2": 1.2}, "mean_basin_volumes_Å3": {"In": 23.3, "Nb": 16.3, "Te": 34.4}}, "ground_state": {"method": "r²SCAN+rVV10", "program": "our DFT code", "energy_above_hull_meV_per_atom": 0, "magnetic_order": "ferromagnetic"}, "notes_on_the_results": {"notes": ["The remaining notes are on the crystal's structure and ground state.", "The crystal's relaxation began in space group F-43m with 13 atoms in the primitive cell, and didn't keep that symmetry.", "Calculated moments can open a gap as narrow as this crystal's in one that is really a metal, as r²SCAN's do in TaSe₂, though a real gap may also be wider."]}, "run_times": {"this_property": ["Our DFT code, r²SCAN+rVV10 single point with Bader charges (13 atoms, 128 k-points, spin-polarised): 72 s on 16 vCPUs (AMD EPYC)."]}}